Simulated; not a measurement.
{"property": "ideal tensile strength", "host": "Re", "host_structure": "hcp", "load": "tension along [0 0 0 1]", "series": ["Ideal strengths of hcp Re", "The ideal strength of hcp crystals in tension along [0 0 0 1]"], "definition": "The crystal is stretched along [0 0 0 1], which is z, with its atoms and the other five stresses relaxed. The x axis is along [2 -1 -1 0]. The ideal strength is the first peak of the true stress against the engineering strain, along a path that keeps the cell's periodicity and the symmetry that the load leaves. It is an upper bound for a crystal with no defects, and real ones usually fail far below it.", "method": "r²SCAN, PBEsol and RPBE each relaxed the crystal and followed its own path, in VASP 6.6.1 (a patched build), in a cell of 2 atoms with 13,122 k-points and Methfessel–Paxton smearing of 0.16 eV. All values are from plane waves to 600 eV and the PAW dataset Re_sv_GW (but Re_pv in PBEsol). Stresses were corrected for the basis's Pulay stress. An optimiser of ours relaxed whatever the load's symmetry leaves free, until what was left should change the stress by about 1% or 0.02 GPa, though a point, even the peak, can be some 6% high where the crystal is about to give way. The highest point was then nudged, within that symmetry, and relaxed again more tightly. A fall of under 2% or 0.12 GPa isn't counted as a peak. The peak is the highest calculated point, so its strain can be off by half a step, and its stress can be about 2% low. The runs had no spin, and at the highest stress a start from parallel moments found no lower state. There is no spin–orbit coupling, zero-point motion or temperature.", "known_errors": "On the cases calculated so far, the main method missed its check against published measurements, most of them taken from abstracts or at second hand: the limit in tension should be at least the strength of the best whiskers, nanowires and sheets, and was 2.4 times that at the median of 31 axes. But it was over 10% below in 5, mostly fcc metals along [1 1 0], whose measurements are themselves doubtful. Over all, the order was right in 84% of the pairs whose measurements differ by over 30%. In a sample of cases, a finer k-mesh with less smearing moved most peaks by under 1%, but several metals' by up to 7%. Where a curve pauses, the mesh can also decide whether that pause counts as the first peak, and so change the value severalfold. Single points in a second code, our DFT code, on the same structures gave most peak stresses within 2%, and all over 1 GPa within 6%. A metal's first slope is less certain than its peak. ", "doubts": ["Some of these results are doubtful; see the notes after them."], "peak_stress_GPa": {"r2SCAN": 57.8, "PBEsol": 58.9, "RPBE": 52.8}, "agreement": "The methods span 6.1 GPa, or 11% of their mean size.", "strain_at_the_peak_percent": {"r2SCAN": 20.0, "PBEsol": 20.0, "RPBE": 20.0}, "how_the_path_ends": {"r2SCAN, PBEsol and RPBE": "The stress passes through a smooth peak."}, "earlier_instability": "Whether a distortion that the path forbids sets in earlier wasn't tested.", "peak_stress_over_modulus_under_this_load_r2SCAN": 0.097, "unstrained_crystal": {"space_group": "P6_3/mmc (194)", "conventional_cell_to_which_the_indices_refer": {"r2SCAN": {"a_ang": 2.756, "c_ang": 4.462, "gamma": 120.0}, "PBEsol": {"a_ang": 2.756, "c_ang": 4.453, "gamma": 120.0}, "RPBE": {"a_ang": 2.783, "c_ang": 4.499, "gamma": 120.0}}, "modulus_under_this_load_from_the_elastic_constants_r2SCAN_GPa": 595, "the_same_from_a_parabola_through_the_path's_first_three_points_r2SCAN_GPa": 596, "structure_r2SCAN": {"cell_ang": [[2.756, 0.0, 0.0], [-1.378, 2.387, 0.0], [0.0, 0.0, 4.462]], "atoms_ang": ["Re 0.000 1.591 1.115", "Re 1.378 0.796 3.346"]}}, "path_r2SCAN": {"columns": ["strain_percent", "stress_GPa", "energy_meV_per_atom", "volume_change_percent", "strain_along_x_percent", "strain_along_y_percent", "the_Re–Re_bond_that_stretches_most_ang"], "rows": ["0.0 | 0.0 | 0.0 | 0.0 | 0.0 | 0.0 | 2.74", "1.0 | 5.89 | 2.7 | 0.5 | -0.2 | -0.2 | 2.756", "2.5 | 14.5 | 16.5 | 1.4 | -0.5 | -0.5 | 2.781", "5.0 | 27.2 | 64.0 | 2.9 | -1.0 | -1.0 | 2.823", "7.5 | 37.5 | 136.6 | 4.5 | -1.4 | -1.4 | 2.866", "10.0 | 45.4 | 229.2 | 6.1 | -1.8 | -1.8 | 2.909", "12.5 | 49.9 | 334.2 | 7.6 | -2.2 | -2.2 | 2.953", "15.0 | 53.7 | 447.3 | 9.2 | -2.6 | -2.6 | 2.998", "17.5 | 56.9 | 567.3 | 10.9 | -2.9 | -2.9 | 3.043", "20.0 | 57.8 | 691.3 | 12.5 | -3.2 | -3.2 | 3.089", "22.5 | 57.3 | 814.8 | 14.1 | -3.5 | -3.5 | 3.135", "25.0 | 55.5 | 934.8 | 15.7 | -3.8 | -3.8 | 3.181"]}, "path_PBEsol_strain_percent_and_stress_GPa": "0.0 0.0; 1.0 5.9; 2.5 14.5; 5.0 27.4; 7.5 37.9; 10.0 46.2; 12.5 51.1; 15.0 54.7; 17.5 57.5; 20.0 58.9; 22.5 58.5; 25.0 56.5", "path_RPBE_strain_percent_and_stress_GPa": "0.0 0.04; 1.0 5.43; 2.5 13.2; 5.0 24.9; 7.5 34.3; 10.0 41.7; 12.5 45.9; 15.0 49.2; 17.5 51.7; 20.0 52.8; 22.5 52.3; 25.0 50.4", "at_the_highest_stress_r2SCAN": {"space_group": "P6_3/mmc (194)", "stresses_xx_yy_zz_yz_xz_xy_GPa_tension_positive": [-0.01, -0.01, 57.8, 0.0, 0.0, 0.0], "bonds_in_the_cell_with_their_lengths_unstrained_and_here_ang": ["6 Re–Re: 2.74 to 3.09", "6 Re–Re: 2.76 to 2.67"], "structure": {"cell_ang": [[2.669, 0.0, 0.0], [-1.334, 2.311, 0.0], [0.0, 0.0, 5.354]], "atoms_ang": ["Re 0.000 1.541 1.339", "Re 1.334 0.770 4.016"]}}, "notes_on_the_results": {"doubts": ["In r²SCAN this structure is unstable, or nearly so, even with no load: its lowest phonon is 0.86i THz at q = (0.667, -0.333, 0.5), and its stiffness's least eigenvalue 165 GPa. So the values are those of a crystal that may distort only as far as its cell and symmetry allow.", "The real crystal is stable. "]}, "run_times": ["r²SCAN relaxation of the crystal, in VASP (2 atoms): 520 s on 16 vCPUs (Intel Xeon).", "r²SCAN relaxations along the path, in VASP (2 atoms): 854 s on 16 vCPUs (AMD EPYC).", "r²SCAN single point at the peak, and a trial of moments, in VASP (2 atoms): 292 s on 16 vCPUs (AMD EPYC).", "r²SCAN phonons and stiffness of the unstrained crystal, in VASP (36 atoms): 6,871 s on 32 vCPUs (AMD EPYC).", "PBEsol relaxation of the crystal, in VASP (2 atoms): 60 s on 16 vCPUs (AMD EPYC).", "PBEsol relaxations along the path, in VASP (2 atoms): 341 s on 16 vCPUs (AMD EPYC).", "RPBE relaxation of the crystal, in VASP (2 atoms): 86 s on 16 vCPUs (AMD EPYC).", "RPBE relaxations along the path, in VASP (2 atoms): 475 s on 16 vCPUs (AMD EPYC)."]}